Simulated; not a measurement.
{"series": "Adsorption of SiI4 on monoclinic HfO₂(-111)", "what_changes": "how the surface is ended", "about": "These values are gathered from the members' own records, and the series may have further members that aren't given here. A pair of members is compared in the methods that have both. The methods disagree on it if two put it in opposite orders, each by more than any stated margin, and it's otherwise too close to tell if one is within that margin. Signs are counted likewise. A percentage is null where the mean size is within the margin. Agreement between methods doesn't show that they're right.", "quantities": [{"quantity": "adsorption energy, in eV", "methods_and_checks": ["Plane-wave PAW DFT, with one adsorbate in a periodic slab's cell. A learned potential proposed the poses, r²SCAN+rVV10 relaxed the best, and the other functionals took its lowest structure, which they relaxed again on metals and left as it was elsewhere, so another form may be lower in them. Each value is for the lowest structure found in which the adsorbate stays whole, counted from the clean slab and the free adsorbate, and is negative for binding. A member that reacted in every start, or in effect in its lowest structure, is missing. Reactions weren't searched for and no barrier was calculated, so a member with no remark on a lower product may be only metastable too. Members can also differ in their cell, as each one's coverage shows, and unlike surfaces in their slab's thickness and in how fully they're ended."], "members": [{"member": "bare monoclinic HfO₂(-111)", "note": "0.8 per nm²; I bonded to the surface's Hf at 3.34 Å; the search also met a lower product of a reaction, at -3.31 eV in r²SCAN+rVV10; its class is unchecked against measurements", "r²SCAN+rVV10": -1.1, "rev-vdW-DF2": -0.86, "RPBE-D3": -0.85, "HSE06-D3": -1.49, "ωB97M-V": -1.19}, {"member": "fluorinated monoclinic HfO₂(-111), with 18.3 F per nm²", "note": "0.8 per nm²; no bond to the surface; counted from a metastable form of the clean slab; its class is unchecked against measurements", "r²SCAN+rVV10": -0.6, "rev-vdW-DF2": -0.46, "RPBE-D3": -0.52, "HSE06-D3": -0.9, "ωB97M-V": -0.68}, {"member": "hydroxylated monoclinic HfO₂(-111), with 2.3 terminal OH and 2.3 bridging OH per nm²", "note": "0.8 per nm²; Si bonded to the surface's O at 1.73 Å, hydrogen-bonded; the search also met a lower product of a reaction, at -2.65 eV in r²SCAN+rVV10; its class is unchecked against measurements", "r²SCAN+rVV10": -1.24, "rev-vdW-DF2": -0.94, "RPBE-D3": -0.85, "HSE06-D3": -1.7, "ωB97M-V": -1.28}], "agreement": {"margin": 0.05, "all methods": {"on_each_member's_sign": {"agree": 3, "disagree": 0}, "on_each_pair's_order": {"agree": 2, "disagree": 0, "too_close_to_tell": 1}}, "rev-vdW-DF2 against r²SCAN+rVV10": {"on_each_member's_sign": {"agree": 3, "disagree": 0}, "on_each_pair's_order": {"agree": 3, "disagree": 0}, "mean_difference": 0.227, "mean_absolute_difference_as_percent_of_the_mean_size": 23.1, "mean_absolute_difference_in_changes_between_members_as_percent_of_their_mean_size": 25.0}, "RPBE-D3 against r²SCAN+rVV10": {"on_each_member's_sign": {"agree": 3, "disagree": 0}, "on_each_pair's_order": {"agree": 2, "disagree": 0, "too_close_to_tell": 1}, "mean_difference": 0.24, "mean_absolute_difference_as_percent_of_the_mean_size": 24.5, "mean_absolute_difference_in_changes_between_members_as_percent_of_their_mean_size": 48.4}, "HSE06-D3 against r²SCAN+rVV10": {"on_each_member's_sign": {"agree": 3, "disagree": 0}, "on_each_pair's_order": {"agree": 3, "disagree": 0}, "mean_difference": -0.383, "mean_absolute_difference_as_percent_of_the_mean_size": 39.1, "mean_absolute_difference_in_changes_between_members_as_percent_of_their_mean_size": 25.0}, "ωB97M-V against r²SCAN+rVV10": {"on_each_member's_sign": {"agree": 3, "disagree": 0}, "on_each_pair's_order": {"agree": 3, "disagree": 0}, "mean_difference": -0.07, "mean_absolute_difference_as_percent_of_the_mean_size": 7.1, "mean_absolute_difference_in_changes_between_members_as_percent_of_their_mean_size": 7.8}}}]}